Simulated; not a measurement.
{"material": "P6₃mc CdSe(11-20) on I4/mmm Ba₂HfS₄(110)", "family": "junctions of semiconductors and insulators", "design": {"substrate": "Ba2HfS4", "film": "CdSe", "fit": 1}, "method": "One abrupt interface between two stoichiometric slabs in vacuum, at 0 K, with the film strained to the substrate. Indices are on the axes of each space group's standard setting. Each crystal was relaxed beforehand in r²SCAN+rVV10 in VASP. The learned potential PET-MAD ranked its faces and endings, and with D3 chose the arrangement, and but for magnetic metals and some other magnets set the film's thinning and inner displacements and each slab's far face, which DFT holds as they are. r²SCAN+rVV10 in our DFT code (PAW, 480 eV, dipole correction) relaxed up to 6 Å on each side of the interface, and the same atoms of each slab alone, for up to three pairs of endings. The values are those of the pair with the highest work of separation less the cost of its two cuts, which is the potential's less what the bare slabs gain in DFT. Band edges are those of the unstrained bulk crystals in HSE06, plus any spin–orbit shift from r²SCAN in VASP, lined up by the atoms' potentials in each slab's middle, and followed to the interface along any field there.", "check_against_measurements": {"summary": "The valence offsets were compared with published measurements on 103 pairs, whatever face was measured, and the conduction offsets on 40, many of them derived from measured gaps. They were 0.91 and 0.93 eV off (root mean square). Half of the valence offsets were within 0.38 eV, but 19 missed by over 1 eV, and the worst by 3.9 eV. Sorted afterwards, those with a face that is said to be made neutral by a partly filled plane, or with a warning of a field, did no better than predicting no change, and those with a gap of over 6 eV were about 1.2 eV off. The work and the dipole are unchecked. About a fifth of the library was added after this comparison: most of its magnets, ordered alloys and semimetals, every crystal of over 24 atoms, and those with Pr, Nd or a noble gas.", "properties": {"valence offset": {"bar": "missed, with a mean error in a change of 0.92 eV, against a bar of 0.35 and 1.76 for predicting no change", "least_change_taken_as_resolved": "0.95 eV"}, "conduction offset": {"bar": "missed, with a mean error in a change of 0.70 eV, against a bar of 0.35 and 1.42 for predicting no change", "least_change_taken_as_resolved": "0.95 eV"}}}, "known_limit": "Our DFT code often warns that a k-mesh, which is shifted off Γ, lacks the crystal's symmetry. For 107 bulk crystals with that warning, the HSE06 gaps were within 0.1 eV of VASP's. Its effect on the slabs is untested.", "warnings": ["Nothing tests how far the two crystals would react in time, or whether this interface could be grown. Other faces, endings or oxygen contents can give very different values."], "caution": "Some of these results are doubtful; see the notes after them.", "substrate": {"formula": "Ba2HfS4", "space_group": "I4/mmm", "lattice_lengths_A": [4.922, 4.922, 15.737], "face": "(110)", "cells_in_the_ending": 1, "outer_planes_before_relaxing": "S, Ba₂HfS₂ at 1.7 Å (the cut goes through a plane of S₂, and leaves it partly filled, with S)", "on_the_relaxed_bare_face": "each element's outermost atom lies at a depth of 0.0 Å for S, 1.5 Å for Hf and 1.7 Å for Ba", "hse06_gap_eV": 1.62, "r2scan_rvv10_gap_without_spin_orbit_coupling_eV": 1.15, "spin_orbit_coupling_included": true, "bare_ionisation_energy_eV": 6.25, "bare_electron_affinity_eV": 4.63}, "film": {"formula": "CdSe", "space_group": "P6_3mc", "lattice_lengths_A": [4.328, 4.328, 7.049], "face": "(11-20)", "cells_in_the_ending": 1, "outer_planes_before_relaxing": "Cd₂Se₂, Cd₂Se₂ at 2.2 Å", "on_the_relaxed_bare_face": "each element's outermost atom lies at a depth of 0.0 Å for Se and 0.7 Å for Cd", "note": "The lattice lengths are the unstrained crystal's, and the bare levels the strained film's.", "hse06_gap_eV": 1.46, "r2scan_rvv10_gap_without_spin_orbit_coupling_eV": 1.08, "spin_orbit_coupling_included": true, "bare_ionisation_energy_eV": 6.18, "bare_electron_affinity_eV": 4.72}, "fit": "2 cells of CdSe(11-20) on 2 of Ba₂HfS₄(110), with [0001] along [1-10], in 109.5 Å² and 186 atoms; the film is strained by +5.0% and −1.2% in the plane and −2.0% along its normal", "values": {"valence_offset_eV": 1.15, "conduction_offset_eV": 0.98, "work_of_separation_J_per_m2": 0.47, "shortest_distance_across_A": 2.68, "interface_dipole_eV": 1.08, "alignment": "staggered (type II), with the lower conduction edge in Ba₂HfS₄ and the higher valence edge in CdSe"}, "standard_errors": {}, "definitions": {"valence_offset_eV": "The film's valence edge less the substrate's.", "conduction_offset_eV": "The film's conduction edge less the substrate's.", "work_of_separation_J_per_m2": "The energy to part the interface into two relaxed slabs, with the film still strained.", "shortest_distance_across_A": "The shortest distance between an atom of the substrate and one of the film.", "interface_dipole_eV": "How far joining raises the film's levels against the substrate's, from where a common vacuum level puts them."}, "search": ["the learned potential PET-MAD, with D3's dispersion, relaxed 32 placings, and has a work of separation of 0.52 J/m² for this one", "Ba₂HfS₄ ends, before relaxing and in one cell of its face, in S, Ba₂HfS₂ at 1.7 Å (the cut goes through a plane of S₂, and leaves it partly filled, with S)", "CdSe ends, before relaxing and in one cell of its face, in Cd₂Se₂, Cd₂Se₂ at 2.2 Å"], "other_endings": [], "bonding": "shortest distance across 2.68 Å (Cd–S, the film's atom first); contacts within 1.17 times their covalent radii and 0.7 Å of both atoms' shortest: Cd–S 3.7 per nm² at 2.68–2.73 Å, Se–Ba 3.7 per nm² at 3.13–3.59 Å", "structure": {"cell_A": [[6.961, 0.0, 0.0], [0.0, 15.737, 0.0], [0.0, 0.0, 60.48]], "symbols": "S Ba Ba Hf S S S S Ba Ba Hf S S S S Ba Ba Hf S S S S Ba Ba Hf S S S S Ba Ba Hf S S S S Ba Ba Hf S S S S Ba Ba Hf S S S S Ba Ba Hf S S S S Ba Ba Hf S S S S Ba Ba Hf S S S S Ba Ba Hf S S S S Ba Ba Hf S S S S Ba Ba Hf S S S S Ba Ba Hf S S S Cd Cd Se Se Cd Cd Se Se Cd Cd Se Se Cd Cd Se Se Cd Cd Se Se Cd Cd Se Se Cd Cd Se Se Cd Cd Se Se Cd Cd Se Se Cd Cd Se Se Cd Cd Se Se Cd Cd Se Se Cd Cd Se Se Cd Cd Se Se Cd Cd Se Se Cd Cd Se Se Cd Cd Se Se Cd Cd Se Se Cd Cd Se Se Cd Cd Se Se Cd Cd Se Se Cd Cd Se Se", "substrate_atoms": 98, "positions_from_the_learned_potential_A": [[4.84, 0.0, 6.9], [0.12, 5.54, 8.64], [3.6, 2.33, 8.64], [6.7, 15.73, 8.37], [0.21, 2.45, 8.45], [3.69, 5.41, 8.43], [1.92, 15.74, 9.96], [5.41, 15.73, 10.35], [3.56, 5.64, 11.94], [0.07, 2.22, 11.93], [3.43, 15.73, 11.86], [3.5, 2.57, 11.92], [0.01, 5.29, 11.92], [5.22, 0.0, 13.63], [1.74, 0.0, 13.63], [6.96, 5.63, 15.37], [3.48, 2.24, 15.37], [0.0, 0.0, 15.37], [0.0, 2.56, 15.37], [3.48, 5.31, 15.37], [1.74, 0.0, 17.11], [5.22, 0.0, 17.11], [3.48, 5.63, 18.86], [0.0, 2.24, 18.86], [3.48, 0.0, 18.86], [3.48, 2.56, 18.86], [6.96, 5.31, 18.86], [5.22, 0.0, 20.6], [1.74, 0.0, 20.6], [6.96, 5.63, 22.34], [3.48, 2.24, 22.34], [0.0, 0.0, 22.34], [0.0, 2.56, 22.34], [3.48, 5.31, 22.34], [1.74, 0.0, 24.08], [5.22, 0.0, 24.08], [3.45, 5.64, 25.68], [6.92, 2.22, 25.67], [3.44, 15.69, 25.89], [3.55, 2.49, 25.85], [0.07, 5.37, 25.85], [5.4, 15.3, 27.45], [1.91, 15.61, 27.81], [6.77, 5.47, 29.13], [3.29, 2.39, 29.11], [6.71, 0.16, 29.34], [6.92, 2.52, 28.73], [3.42, 5.35, 28.74], [4.91, 0.46, 30.89], [1.36, 7.87, 6.9], [3.6, 13.41, 8.64], [0.12, 10.19, 8.64], [3.22, 7.86, 8.37], [3.69, 10.32, 8.45], [0.21, 13.28, 8.43], [5.4, 7.87, 9.96], [1.93, 7.86, 10.35], [0.08, 13.51, 11.94], [3.55, 10.09, 11.93], [6.91, 7.86, 11.86], [0.02, 10.44, 11.92], [3.5, 13.16, 11.92], [1.74, 7.87, 13.63], [5.22, 7.87, 13.63], [3.48, 13.5, 15.37], [0.0, 10.11, 15.37], [3.48, 7.87, 15.37], [3.48, 10.43, 15.37], [6.96, 13.18, 15.37], [5.22, 7.87, 17.11], [1.74, 7.87, 17.11], [6.96, 13.5, 18.86], [3.48, 10.11, 18.86], [6.96, 7.87, 18.86], [0.0, 10.43, 18.86], [3.48, 13.18, 18.86], [1.74, 7.87, 20.6], [5.22, 7.87, 20.6], [3.48, 13.5, 22.34], [0.0, 10.11, 22.34], [3.48, 7.87, 22.34], [3.48, 10.43, 22.34], [6.96, 13.18, 22.34], [5.22, 7.87, 24.08], [1.74, 7.87, 24.08], [0.1, 13.46, 25.57], [3.6, 10.14, 25.58], [6.92, 7.91, 25.89], [6.88, 10.46, 25.71], [3.42, 13.13, 25.7], [1.92, 8.31, 27.45], [5.39, 7.98, 27.81], [3.62, 13.43, 29.4], [0.12, 10.17, 29.38], [3.23, 7.71, 29.35], [3.86, 10.09, 29.99], [0.38, 13.51, 30.0], [1.43, 7.42, 30.89], [5.41, 10.93, 52.87], [1.92, 12.68, 52.88], [0.87, 10.44, 53.58], [4.35, 13.17, 53.57], [5.11, 14.43, 51.4], [1.63, 9.19, 51.4], [0.83, 14.48, 51.31], [4.3, 9.13, 51.31], [5.11, 10.52, 49.18], [1.63, 13.1, 49.17], [0.81, 10.55, 49.23], [4.29, 13.07, 49.23], [5.07, 14.45, 47.1], [1.59, 9.17, 47.1], [0.77, 14.48, 47.1], [4.25, 9.14, 47.1], [5.07, 10.52, 44.98], [1.59, 13.1, 44.98], [0.77, 10.55, 44.98], [4.25, 13.07, 44.98], [5.07, 14.45, 42.86], [1.59, 9.17, 42.86], [0.77, 14.48, 42.86], [4.25, 9.14, 42.86], [5.07, 10.52, 40.74], [1.59, 13.1, 40.74], [0.77, 10.55, 40.74], [4.25, 13.07, 40.74], [5.07, 14.45, 38.62], [1.59, 9.17, 38.62], [0.77, 14.48, 38.62], [4.25, 9.14, 38.62], [5.03, 10.46, 36.43], [1.56, 13.16, 36.42], [0.73, 10.59, 36.53], [4.21, 13.03, 36.53], [4.95, 14.48, 34.41], [1.47, 9.14, 34.41], [0.64, 14.7, 34.43], [4.13, 8.92, 34.43], [4.63, 10.58, 32.48], [1.15, 13.03, 32.48], [0.35, 10.55, 32.5], [3.82, 13.06, 32.51], [5.41, 3.06, 52.87], [1.92, 4.81, 52.88], [0.87, 2.57, 53.58], [4.35, 5.3, 53.57], [5.11, 6.56, 51.4], [1.63, 1.32, 51.4], [0.83, 6.61, 51.31], [4.3, 1.26, 51.31], [5.11, 2.65, 49.18], [1.63, 5.23, 49.17], [0.81, 2.68, 49.23], [4.29, 5.2, 49.23], [5.07, 6.58, 47.1], [1.59, 1.3, 47.1], [0.77, 6.61, 47.1], [4.25, 1.27, 47.1], [5.07, 2.65, 44.98], [1.59, 5.23, 44.98], [0.77, 2.68, 44.98], [4.25, 5.2, 44.98], [5.07, 6.58, 42.86], [1.59, 1.3, 42.86], [0.77, 6.61, 42.86], [4.25, 1.27, 42.86], [5.07, 2.65, 40.74], [1.59, 5.23, 40.74], [0.77, 2.68, 40.74], [4.25, 5.2, 40.74], [5.07, 6.58, 38.62], [1.59, 1.3, 38.62], [0.77, 6.61, 38.62], [4.25, 1.27, 38.62], [5.14, 2.68, 36.57], [1.66, 5.2, 36.57], [0.82, 2.69, 36.49], [4.31, 5.2, 36.49], [5.2, 6.4, 34.28], [1.71, 1.48, 34.28], [0.87, 6.54, 34.45], [4.35, 1.35, 34.44], [5.54, 2.59, 32.44], [2.06, 5.29, 32.44], [1.2, 2.76, 32.03], [4.69, 5.12, 32.03]], "relaxed_positions_A": [[4.84, 0.0, 6.9], [0.12, 5.54, 8.64], [3.6, 2.33, 8.64], [6.7, 15.73, 8.37], [0.21, 2.45, 8.45], [3.69, 5.41, 8.43], [1.92, 15.74, 9.96], [5.41, 15.73, 10.35], [3.56, 5.64, 11.94], [0.07, 2.22, 11.93], [3.43, 15.73, 11.86], [3.5, 2.57, 11.92], [0.01, 5.29, 11.92], [5.22, 0.0, 13.63], [1.74, 0.0, 13.63], [6.96, 5.63, 15.37], [3.48, 2.24, 15.37], [0.0, 0.0, 15.37], [0.0, 2.56, 15.37], [3.48, 5.31, 15.37], [1.74, 0.0, 17.11], [5.22, 0.0, 17.11], [3.48, 5.63, 18.86], [0.0, 2.24, 18.86], [3.48, 0.0, 18.86], [3.48, 2.56, 18.86], [6.96, 5.31, 18.86], [5.22, 0.0, 20.6], [1.74, 0.0, 20.6], [6.96, 5.63, 22.34], [3.48, 2.24, 22.34], [0.0, 0.0, 22.34], [0.0, 2.56, 22.34], [3.48, 5.31, 22.34], [1.74, 0.0, 24.08], [5.22, 0.0, 24.08], [3.46, 5.65, 25.7], [6.94, 2.22, 25.7], [3.44, 15.69, 25.88], [3.55, 2.49, 25.83], [0.07, 5.37, 25.83], [5.36, 15.35, 27.47], [1.88, 15.63, 27.76], [6.78, 5.48, 29.14], [3.3, 2.39, 29.14], [6.71, 0.15, 29.34], [6.92, 2.52, 28.75], [3.43, 5.35, 28.76], [4.93, 0.44, 30.91], [1.36, 7.87, 6.9], [3.6, 13.41, 8.64], [0.12, 10.19, 8.64], [3.22, 7.86, 8.37], [3.69, 10.32, 8.45], [0.21, 13.28, 8.43], [5.4, 7.87, 9.96], [1.93, 7.86, 10.35], [0.08, 13.51, 11.94], [3.55, 10.09, 11.93], [6.91, 7.86, 11.86], [0.02, 10.44, 11.92], [3.5, 13.16, 11.92], [1.74, 7.87, 13.63], [5.22, 7.87, 13.63], [3.48, 13.5, 15.37], [0.0, 10.11, 15.37], [3.48, 7.87, 15.37], [3.48, 10.43, 15.37], [6.96, 13.18, 15.37], [5.22, 7.87, 17.11], [1.74, 7.87, 17.11], [6.96, 13.5, 18.86], [3.48, 10.11, 18.86], [6.96, 7.87, 18.86], [0.0, 10.43, 18.86], [3.48, 13.18, 18.86], [1.74, 7.87, 20.6], [5.22, 7.87, 20.6], [3.48, 13.5, 22.34], [0.0, 10.11, 22.34], [3.48, 7.87, 22.34], [3.48, 10.43, 22.34], [6.96, 13.18, 22.34], [5.22, 7.87, 24.08], [1.74, 7.87, 24.08], [0.1, 13.48, 25.61], [3.58, 10.13, 25.61], [6.92, 7.91, 25.88], [6.89, 10.47, 25.69], [3.41, 13.14, 25.69], [1.88, 8.26, 27.47], [5.36, 7.97, 27.77], [3.62, 13.45, 29.41], [0.14, 10.16, 29.41], [3.23, 7.72, 29.34], [3.88, 10.12, 29.93], [0.39, 13.49, 29.93], [1.45, 7.44, 30.91], [5.41, 10.93, 52.87], [1.92, 12.68, 52.87], [0.87, 10.44, 53.57], [4.35, 13.17, 53.57], [5.11, 14.43, 51.4], [1.63, 9.19, 51.4], [0.82, 14.48, 51.31], [4.3, 9.13, 51.31], [5.1, 10.52, 49.17], [1.62, 13.1, 49.17], [0.8, 10.55, 49.23], [4.29, 13.07, 49.23], [5.07, 14.45, 47.1], [1.59, 9.17, 47.1], [0.77, 14.48, 47.1], [4.25, 9.14, 47.1], [5.07, 10.52, 44.98], [1.59, 13.1, 44.98], [0.77, 10.55, 44.98], [4.25, 13.07, 44.98], [5.07, 14.45, 42.86], [1.59, 9.17, 42.85], [0.77, 14.48, 42.85], [4.25, 9.14, 42.86], [5.07, 10.52, 40.73], [1.59, 13.1, 40.73], [0.77, 10.55, 40.73], [4.25, 13.07, 40.73], [5.07, 14.45, 38.61], [1.59, 9.17, 38.61], [0.77, 14.48, 38.61], [4.25, 9.14, 38.61], [5.03, 10.47, 36.43], [1.55, 13.15, 36.43], [0.73, 10.59, 36.53], [4.21, 13.03, 36.53], [4.95, 14.48, 34.42], [1.47, 9.14, 34.43], [0.64, 14.7, 34.42], [4.12, 8.92, 34.42], [4.62, 10.58, 32.46], [1.14, 13.03, 32.47], [0.33, 10.56, 32.51], [3.81, 13.06, 32.52], [5.41, 3.06, 52.87], [1.92, 4.81, 52.87], [0.87, 2.57, 53.57], [4.35, 5.3, 53.57], [5.11, 6.56, 51.4], [1.63, 1.32, 51.4], [0.82, 6.61, 51.31], [4.3, 1.26, 51.31], [5.1, 2.65, 49.17], [1.62, 5.23, 49.17], [0.8, 2.68, 49.23], [4.29, 5.2, 49.23], [5.07, 6.58, 47.1], [1.59, 1.3, 47.1], [0.77, 6.61, 47.1], [4.25, 1.27, 47.1], [5.07, 2.65, 44.98], [1.59, 5.23, 44.98], [0.77, 2.68, 44.98], [4.25, 5.2, 44.98], [5.07, 6.58, 42.86], [1.59, 1.3, 42.85], [0.77, 6.61, 42.85], [4.25, 1.27, 42.86], [5.07, 2.65, 40.73], [1.59, 5.23, 40.73], [0.77, 2.68, 40.73], [4.25, 5.2, 40.73], [5.07, 6.58, 38.61], [1.59, 1.3, 38.61], [0.77, 6.61, 38.61], [4.25, 1.27, 38.61], [5.14, 2.68, 36.58], [1.66, 5.2, 36.58], [0.83, 2.69, 36.48], [4.31, 5.2, 36.49], [5.19, 6.41, 34.29], [1.71, 1.47, 34.29], [0.87, 6.54, 34.46], [4.35, 1.34, 34.45], [5.57, 2.58, 32.47], [2.09, 5.3, 32.47], [1.22, 2.78, 32.04], [4.7, 5.1, 32.04]], "largest_force_eV_per_A": 0.066}, "notes_on_the_results": {"warnings": ["Ba₂HfS₄'s bare levels, and so the dipole, are those of its partly filled plane, and may be far from a real surface's. So may the line-up, where the crystals hardly bond."]}, "run_times": ["structure search with the learned potential PET-MAD and D3 (186 atoms): 304 s on 16 vCPUs (AMD EPYC).", "r²SCAN+rVV10 potentials and edges of a bulk crystal in our DFT code, 2 runs (4 to 7 atoms): 6 to 10 s each on 16 vCPUs (AMD EPYC).", "HSE06 band edges of a bulk crystal in our DFT code, 2 runs (4 to 7 atoms): 9 to 26 s each on 16 vCPUs (AMD EPYC, Intel Xeon).", "r²SCAN+rVV10 relaxation of a slab in our DFT code, 3 runs (88 to 186 atoms): 88 to 1,167 s each on 16 vCPUs (Intel Xeon).", "r²SCAN+rVV10 single point of a slab in our DFT code, 3 runs (88 to 186 atoms): 187 to 630 s each on 16 vCPUs (Intel Xeon)."]}